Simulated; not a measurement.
{"series": "Competing phases: perovskite BaTiO₃ with n times 1 Ca for Ba and 1 Hf for Ti, with its cations in a quasi-random order, stress-free", "what_changes": "the share", "about": "These values are gathered from the members' own records, and the series may have further members that aren't given here. A pair of members is compared in the methods that have both. The methods disagree on it if two put it in opposite orders, each by more than any stated margin, and it's otherwise too close to tell if one is within that margin. Signs are counted likewise. A percentage is null where the mean size is within the margin. Agreement between methods doesn't show that they're right.", "quantities": [{"quantity": "its energy over the compounds into which it could split, in meV per formula unit", "methods_and_checks": ["DFT in VASP at 0 K, in small ordered cells, from structures that the learned potential PET-MAD proposed. Each functional has its own relaxations, but for HSE06, which is on the r²SCAN+rVV10 structures. For such cells it has no check against measurements. A doped cell is one arrangement in one shape of cell, either of which can decide the sign of a change."], "members": [{"member": "n = 1 in 8 formula units, Ba₇CaTi₇HfO₂₄", "r²SCAN+rVV10": 53.8, "PBEsol": 55.8, "LDA": 69.8, "HSE06": 40.4}, {"member": "n = 2 in 8 formula units, Ba₆Ca₂Ti₆Hf₂O₂₄", "note": "As the cell repeats, its added Ca and Hf atoms form endless rows of sites under 4 Å apart.", "r²SCAN+rVV10": 114.9, "PBEsol": 115.0, "LDA": 143.4, "HSE06": 85.3}, {"member": "n = 4 in 8 formula units, Ba₄Ca₄Ti₄Hf₄O₂₄", "note": "As the cell repeats, its added Ca and Hf atoms form an endless network of sites under 4 Å apart. ", "r²SCAN+rVV10": 194.9, "PBEsol": 182.9, "LDA": 207.0, "HSE06": 169.8}, {"member": "n = 6 in 8 formula units, Ba₂Ca₆Ti₂Hf₆O₂₄", "note": "As the cell repeats, its remaining Ba and Ti atoms form endless rows of sites under 4 Å apart. ", "r²SCAN+rVV10": 143.9, "PBEsol": 135.4, "LDA": 151.7, "HSE06": 128.0}], "agreement": {"margin": 1.5, "all methods": {"on_each_member's_sign": {"agree": 4, "disagree": 0}, "on_each_pair's_order": {"agree": 6, "disagree": 0}}, "PBEsol against r²SCAN+rVV10": {"on_each_member's_sign": {"agree": 4, "disagree": 0}, "on_each_pair's_order": {"agree": 6, "disagree": 0}, "mean_difference": -4.6, "mean_absolute_difference_as_percent_of_the_mean_size": 4.5, "mean_absolute_difference_in_changes_between_members_as_percent_of_their_mean_size": 11.2}, "LDA against r²SCAN+rVV10": {"on_each_member's_sign": {"agree": 4, "disagree": 0}, "on_each_pair's_order": {"agree": 6, "disagree": 0}, "mean_difference": 16.1, "mean_absolute_difference_as_percent_of_the_mean_size": 12.7, "mean_absolute_difference_in_changes_between_members_as_percent_of_their_mean_size": 14.6}, "HSE06 against r²SCAN+rVV10": {"on_each_member's_sign": {"agree": 4, "disagree": 0}, "on_each_pair's_order": {"agree": 6, "disagree": 0}, "mean_difference": -21.0, "mean_absolute_difference_as_percent_of_the_mean_size": 16.6, "mean_absolute_difference_in_changes_between_members_as_percent_of_their_mean_size": 12.8}}}]}